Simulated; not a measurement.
{"series": "Ordered monolayers: R = dodecyl; bare W(110); 4.04 molecules per nm²", "what_changes": "the head", "about": "These values are gathered from the members' own records, and the series may have further members that aren't given here. A pair of members is compared in the methods that have both. The methods disagree on it if two put it in opposite orders, each by more than any stated margin, and it's otherwise too close to tell if one is within that margin. Signs are counted likewise. A percentage is null where the mean size is within the margin. Agreement between methods doesn't show that they're right.", "quantities": [{"quantity": "the energy of the equation, per molecule, in eV", "methods_and_checks": ["Plane-wave PAW DFT in VASP 6.6.1, at 0 K with no vibrations. rev-vdW-DF2 relaxed the structures, and r²SCAN+rVV10, optB88-vdW and BEEF-vdW are single points on those. These calculations missed our marks against measured monolayers, as their changes of work function are off by 69 to 87%, mostly too negative, and their energies are unchecked. A second, harder search of 55 random layers found a packing over 0.1 eV lower for 3 of them, by up to 0.3 eV (16%). It moved their changes of work function, which depend strongly on the packing, by about 0.14 eV (12%) on average, and by up to 1.6 eV."], "members": [{"member": "R–COOH → RCOO* + ½ H₂", "rev-vdW-DF2": -3.07, "r²SCAN+rVV10": -3.18, "optB88-vdW": -3.55, "BEEF-vdW": -2.69}, {"member": "R–C≡CH → RCC* + ½ H₂", "rev-vdW-DF2": -4.67, "r²SCAN+rVV10": -4.99, "optB88-vdW": -4.84, "BEEF-vdW": -4.14}, {"member": "R–NH₂ → RNH₂*", "rev-vdW-DF2": -2.08, "r²SCAN+rVV10": -2.2, "optB88-vdW": -2.48, "BEEF-vdW": -1.45}, {"member": "R–OH → RO* + ½ H₂", "rev-vdW-DF2": -2.49, "r²SCAN+rVV10": -2.59, "optB88-vdW": -2.91, "BEEF-vdW": -2.0}, {"member": "R–PO(OH)₂ → RPO₃* + H₂", "rev-vdW-DF2": -4.31, "r²SCAN+rVV10": -4.5, "optB88-vdW": -4.83, "BEEF-vdW": -3.79}, {"member": "R–PO(OH)₂ → RPO₃H* + ½ H₂", "rev-vdW-DF2": -3.65, "r²SCAN+rVV10": -3.86, "optB88-vdW": -4.12, "BEEF-vdW": -2.99}, {"member": "R–SH → RS* + ½ H₂", "rev-vdW-DF2": -3.34, "r²SCAN+rVV10": -3.54, "optB88-vdW": -3.65, "BEEF-vdW": -2.8}, {"member": "R–SO₃H → RSO₃* + ½ H₂", "rev-vdW-DF2": -3.36, "r²SCAN+rVV10": -3.59, "optB88-vdW": -3.84, "BEEF-vdW": -2.84}], "agreement": {"margin": 0.1, "all methods": {"on_each_member's_sign": {"agree": 8, "disagree": 0}, "on_each_pair's_order": {"agree": 25, "disagree": 0, "too_close_to_tell": 3}}, "r²SCAN+rVV10 against rev-vdW-DF2": {"on_each_member's_sign": {"agree": 8, "disagree": 0}, "on_each_pair's_order": {"agree": 27, "disagree": 0, "too_close_to_tell": 1}, "mean_difference": -0.185, "mean_absolute_difference_as_percent_of_the_mean_size": 5.5, "mean_absolute_difference_in_changes_between_members_as_percent_of_their_mean_size": 8.3}, "optB88-vdW against rev-vdW-DF2": {"on_each_member's_sign": {"agree": 8, "disagree": 0}, "on_each_pair's_order": {"agree": 25, "disagree": 0, "too_close_to_tell": 3}, "mean_difference": -0.406, "mean_absolute_difference_as_percent_of_the_mean_size": 12.1, "mean_absolute_difference_in_changes_between_members_as_percent_of_their_mean_size": 12.4}, "BEEF-vdW against rev-vdW-DF2": {"on_each_member's_sign": {"agree": 8, "disagree": 0}, "on_each_pair's_order": {"agree": 27, "disagree": 0, "too_close_to_tell": 1}, "mean_difference": 0.534, "mean_absolute_difference_as_percent_of_the_mean_size": 15.8, "mean_absolute_difference_in_changes_between_members_as_percent_of_their_mean_size": 9.4}}}, {"quantity": "the change of work function, in eV", "methods_and_checks": ["Plane-wave PAW DFT in VASP 6.6.1, at 0 K with no vibrations. rev-vdW-DF2 relaxed the structures, and r²SCAN+rVV10, optB88-vdW and BEEF-vdW are single points on those. These calculations missed our marks against measured monolayers, as their changes of work function are off by 69 to 87%, mostly too negative, and their energies are unchecked. A second, harder search of 55 random layers found a packing over 0.1 eV lower for 3 of them, by up to 0.3 eV (16%). It moved their changes of work function, which depend strongly on the packing, by about 0.14 eV (12%) on average, and by up to 1.6 eV."], "members": [{"member": "R–COOH → RCOO* + ½ H₂", "rev-vdW-DF2": -2.06, "r²SCAN+rVV10": -2.23, "optB88-vdW": -2.02, "BEEF-vdW": -1.97}, {"member": "R–C≡CH → RCC* + ½ H₂", "rev-vdW-DF2": -1.12, "r²SCAN+rVV10": -1.24, "optB88-vdW": -1.06, "BEEF-vdW": -1.03}, {"member": "R–NH₂ → RNH₂*", "rev-vdW-DF2": -2.72, "r²SCAN+rVV10": -2.86, "optB88-vdW": -2.72, "BEEF-vdW": -2.71}, {"member": "R–OH → RO* + ½ H₂", "rev-vdW-DF2": -2.31, "r²SCAN+rVV10": -2.44, "optB88-vdW": -2.28, "BEEF-vdW": -2.25}, {"member": "R–PO(OH)₂ → RPO₃* + H₂", "rev-vdW-DF2": -1.71, "r²SCAN+rVV10": -1.77, "optB88-vdW": -1.65, "BEEF-vdW": -1.57}, {"member": "R–PO(OH)₂ → RPO₃H* + ½ H₂", "rev-vdW-DF2": -2.87, "r²SCAN+rVV10": -2.99, "optB88-vdW": -2.84, "BEEF-vdW": -2.76}, {"member": "R–SH → RS* + ½ H₂", "rev-vdW-DF2": -2.07, "r²SCAN+rVV10": -2.19, "optB88-vdW": -2.03, "BEEF-vdW": -1.97}, {"member": "R–SO₃H → RSO₃* + ½ H₂", "rev-vdW-DF2": -3.27, "r²SCAN+rVV10": -3.42, "optB88-vdW": -3.24, "BEEF-vdW": -3.15}], "agreement": {"margin": 0.3, "all methods": {"on_each_member's_sign": {"agree": 8, "disagree": 0}, "on_each_pair's_order": {"agree": 24, "disagree": 0, "too_close_to_tell": 4}}, "r²SCAN+rVV10 against rev-vdW-DF2": {"on_each_member's_sign": {"agree": 8, "disagree": 0}, "on_each_pair's_order": {"agree": 24, "disagree": 0, "too_close_to_tell": 4}, "mean_difference": -0.126, "mean_absolute_difference_as_percent_of_the_mean_size": 5.6, "mean_absolute_difference_in_changes_between_members_as_percent_of_their_mean_size": 4.3}, "optB88-vdW against rev-vdW-DF2": {"on_each_member's_sign": {"agree": 8, "disagree": 0}, "on_each_pair's_order": {"agree": 24, "disagree": 0, "too_close_to_tell": 4}, "mean_difference": 0.0363, "mean_absolute_difference_as_percent_of_the_mean_size": 1.6, "mean_absolute_difference_in_changes_between_members_as_percent_of_their_mean_size": 2.6}, "BEEF-vdW against rev-vdW-DF2": {"on_each_member's_sign": {"agree": 8, "disagree": 0}, "on_each_pair's_order": {"agree": 24, "disagree": 0, "too_close_to_tell": 4}, "mean_difference": 0.09, "mean_absolute_difference_as_percent_of_the_mean_size": 4.0, "mean_absolute_difference_in_changes_between_members_as_percent_of_their_mean_size": 5.5}}}]}